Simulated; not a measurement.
{"formula": "Ir4PtIn5", "space_group": "P4/mmm", "property": "plasma frequency and Fermi velocity", "method": {"name": "r²SCAN", "program": "The DFT code and BoltzTraP2 26.3.1", "known_error": "In our tests on 28 metals, its plasma frequencies missed the measured ones by 13% in the median and were mostly too high, most of all in the magnets Fe and FeSn, at 1.7 and 2.6 times the measured."}, "notes": ["BoltzTraP2 interpolated the bands from 144 irreducible k-points. The sums over the Fermi surface are at 300 K, without spin–orbit coupling. The plasma frequency is Drude's, unscreened. All electrons are taken to have one mean free path λ, which isn't calculated. Correlations that make electrons heavier are left out."], "structure": {"cell": {"a": 3.061, "c": 18.072}, "sites": [["Pt", "1a", 0, 0, 0], ["Ir", "2g", 0, 0, 0.2026], ["Ir", "2g", 0, 0, 0.4011], ["In", "1d", 0.5, 0.5, 0.5], ["In", "2h", 0.5, 0.5, 0.1055], ["In", "2h", 0.5, 0.5, 0.3027]], "relaxed_in": "r²SCAN", "starting_structure": "a guess, made by putting other elements into a known structure and scaling its cell"}, "values": {"plasma_frequency_eV": 5.87, "rms_fermi_velocity_1e5_m_per_s": 8.65, "resistivity_times_mean_free_path_1e-16_ohm_m2": 14.1, "lowest_plasma_frequency_eV": 5.55, "highest_plasma_frequency_eV": 6.45, "resistivity_times_mean_free_path_along_best_axis_1e-16_ohm_m2": 12.4, "resistivity_times_mean_free_path_along_worst_axis_1e-16_ohm_m2": 15.1}, "ground_state": {"method": "r²SCAN", "program": "dft", "energy_above_hull_meV_per_atom": 88, "magnetic_order": "none"}, "notes_on_the_results": {"notes": ["The plasma frequency is 5.55 eV in the ab plane and 6.45 along c, with a root mean square of 5.87. On their own k-mesh, these sums have 0.30 states per eV and atom at the Fermi level.", "The resistivity times λ is 15.1 × 10⁻¹⁶ Ω m² in the ab plane and 12.4 along c, with a harmonic mean of 14.1."]}, "run_times": {"this_property": ["r²SCAN single point with band energies (10 atoms, 324 k-points, bands at 63 k-points): 22 s on 4 vCPUs (AMD EPYC).", "r²SCAN single point with band energies, 2 runs (10 atoms, 324 k-points): 10 s (bands at 144 k-points) and 17 s (bands at 320 k-points) on 16 vCPUs (AMD EPYC).", "BoltzTraP2, band interpolation and Boltzmann transport, 2 runs (10 atoms, 11 bands): 22 s (63 irreducible k-points) and 28 s (144 irreducible k-points) on 4 vCPUs (AMD EPYC).", "Together these used 12 vCPU-minutes."]}}